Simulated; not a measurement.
{"material": "I4/mmm VNi₃(112) on P-1 Te₃SeO₈(001)", "family": "metals on semiconductors and insulators", "design": {"substrate": "Te3SeO8", "film": "VNi3", "fit": 1}, "method": "One abrupt interface between two stoichiometric slabs in vacuum, at 0 K, with the film strained to the substrate. Indices are on the axes of each space group's standard setting. Each crystal was relaxed beforehand in r²SCAN+rVV10 in VASP. The learned potential PET-MAD ranked its faces and endings, and with D3 chose the arrangement, and but for magnetic metals and some other magnets set the film's thinning and inner displacements and each slab's far face, which DFT holds as they are. r²SCAN+rVV10 in our DFT code (PAW, 480 eV, dipole correction) relaxed up to 6 Å on each side of the interface, and the same atoms of each slab alone, for up to three pairs of endings. The values are those of the pair with the highest work of separation less the cost of its two cuts, which is the potential's less what the bare slabs gain in DFT. Band edges are those of the unstrained bulk crystals in HSE06, plus any spin–orbit shift from r²SCAN in VASP, lined up by the atoms' potentials in each slab's middle, and followed to the interface along any field there.", "check_against_measurements": {"summary": "The barriers were compared with published measurements on 249 pairs, whatever face was measured and with a pair's two barriers related by its measured gap, and were 0.45 eV off for electrons and 0.53 for holes (root mean square), with the largest misses on wide gaps. Their differences between two substrates under one metal beat predicting none, though for electrons only narrowly without the gaps of over 5 eV, but those between two metals on one substrate didn't: they were 0.44 eV off against 0.38, though 70% of those measured at 0.2 eV or more had the right sign. The works were compared with those of 62 pairs, mostly from liquid drops on ceramics or glass and then raised by 28% (the median by which the solid metals' calculated surface energies exceed their liquids' measured surface tensions), and were 0.76 J/m² too high on average, most of all on nitrides, SiC and diamond, and their differences were worse than predicting none (1.04 against 0.54 J/m²). The dipole is unchecked. Where two metals' barriers were calculated to differ by 0.65 eV or more, the measured difference was typically a third of that, so a ranking of metals is the calculation's, and may not hold in real contacts. The 25 electron barriers that were calculated at 0.6 eV or less, with 1.5 eV or more for holes, were 0.5 eV too low on average. About a fifth of the library was added after this comparison: most of its magnets, ordered alloys and semimetals, every crystal of over 24 atoms, and those with Pr, Nd or a noble gas. Eleven electron barriers with those metals, seven of them Cr's, were then 0.77 eV off, or 0.43 without Cr on BN, which was 2.2 eV too low. Three more were stopped unfinished.", "properties": {"electron barrier": {"bar": "missed, with an error in a change of substrate of 0.63 eV, against a bar of 0.40 and 1.31 for predicting no change", "least_change_taken_as_resolved": "0.65 eV"}, "hole barrier": {"bar": "missed, with an error in a change of substrate of 0.80 eV, against a bar of 0.40 and 1.71 for predicting no change", "least_change_taken_as_resolved": "0.8 eV"}}, "failed": {"a barrier's change between two metals on one substrate": "an error of 0.44 eV, against a bar of 0.40 and 0.38 for predicting no change", "work of separation": "an error in a change of 1.04 J/m², against a bar of 0.45 and 0.54 for predicting no change"}}, "known_limit": "Against measurements of liquid metals on crystals with a gap, this method's works of separation did worse than predicting no change. They are those of ideal, clean faces, and can be many times the measured ones, above all on diamond, SiC and nitrides.", "warnings": ["Nothing tests how far the two crystals would react in time, or whether this interface could be grown. Other faces, endings or oxygen contents can give very different values."], "caution": "Some of these results are doubtful; see the notes after them.", "substrate": {"formula": "Te3SeO8", "space_group": "P-1", "lattice_lengths_A": [4.82, 6.884, 11.48], "face": "(001)", "cells_in_the_ending": 1, "outer_planes_before_relaxing": "SeO, O at 0.8 Å, TeO₂ at 1.5 Å, TeO₂ at 2.8 Å", "on_the_relaxed_bare_face": "each element's outermost atom lies at a depth of 0.0 Å for O, 0.2 Å for Se and 1.3 Å for Te", "hse06_gap_eV": 3.92, "r2scan_rvv10_gap_without_spin_orbit_coupling_eV": 3.23, "spin_orbit_coupling_included": true, "bare_ionisation_energy_eV": 6.85, "bare_electron_affinity_eV": 2.93}, "film": {"formula": "VNi3", "space_group": "I4/mmm", "lattice_lengths_A": [3.484, 3.484, 7.109], "face": "(112)", "cells_in_the_ending": 1, "outer_planes_before_relaxing": "VNi₃, VNi₃ at 2.0 Å", "on_the_relaxed_bare_face": "each element's outermost atom lies at a depth of 0.0 Å for Ni and 0.1 Å for V", "note": "The lattice lengths are the unstrained crystal's, and the bare levels the strained film's.", "bare_work_function_eV": 5.22}, "fit": "3 cells of VNi₃(112) on 2 of Te₃SeO₈(001), with [1-10] along [100], in 62.3 Å² and 168 atoms; the film is strained by −0.4% and −2.2% in the plane and +0.9% along its normal", "values": {"electron_barrier_eV": 1.99, "hole_barrier_eV": 1.92, "work_of_separation_J_per_m2": 2.48, "shortest_distance_across_A": 1.74, "interface_dipole_eV": 0.29}, "standard_errors": {}, "definitions": {"electron_barrier_eV": "The substrate's conduction edge less the Fermi level.", "hole_barrier_eV": "The Fermi level less the substrate's valence edge.", "work_of_separation_J_per_m2": "The energy to part the interface into two relaxed slabs, with the film still strained.", "shortest_distance_across_A": "The shortest distance between an atom of the substrate and one of the film.", "interface_dipole_eV": "How far joining raises the film's levels against the substrate's, from where a common vacuum level puts them."}, "search": ["the learned potential PET-MAD, with D3's dispersion, relaxed 32 placings, and has a work of separation of 2.43 J/m² for this one", "Te₃SeO₈ ends, before relaxing and in one cell of its face, in SeO, O at 0.8 Å, TeO₂ at 1.5 Å, TeO₂ at 2.8 Å", "VNi₃ ends, before relaxing and in one cell of its face, in VNi₃, VNi₃ at 2.0 Å"], "other_endings": [], "bonding": "shortest distance across 1.74 Å (V–O, the film's atom first); contacts within 1.17 times their covalent radii and 0.7 Å of both atoms' shortest: V–O 4.8 per nm² at 1.74–1.76 Å, Ni–O 9.6 per nm² at 1.90–2.08 Å, Ni–Se 4.8 per nm² at 2.25–2.40 Å", "structure": {"cell_A": [[4.82, 0.0, 0.0], [-0.071, 12.923, 0.0], [0.0, 0.0, 48.0]], "symbols": "O Se O Te O O Te O O Te O O O O Te O O Te O O Te O Se O O Se O Te O O Te O O Te O O O O Te O O Te O O Te O Se O O Se O Te O O Te O O Te O O O O Te O O Te O O Te O Se O O Se O Te O O Te O O Te O O O O Te O O Te O O Te O Se O V Ni Ni Ni V Ni Ni Ni V Ni Ni Ni V Ni Ni Ni V Ni Ni Ni V Ni Ni Ni V Ni Ni Ni V Ni Ni Ni V Ni Ni Ni V Ni Ni Ni V Ni Ni Ni V Ni Ni Ni V Ni Ni Ni V Ni Ni Ni V Ni Ni Ni V Ni Ni Ni V Ni Ni Ni V Ni Ni Ni", "substrate_atoms": 96, "positions_from_the_learned_potential_A": [[1.8, 0.98, 7.45], [3.03, 2.13, 7.72], [2.15, 3.5, 8.27], [3.14, 6.08, 8.8], [4.73, 5.04, 8.85], [3.8, 1.57, 9.12], [0.9, 3.76, 10.09], [1.28, 0.81, 10.24], [2.18, 5.16, 10.35], [2.82, 1.0, 11.45], [2.34, 2.85, 11.5], [0.04, 4.71, 11.67], [1.69, 0.48, 12.92], [4.24, 2.31, 13.04], [3.73, 4.14, 13.12], [4.36, 0.02, 14.2], [0.45, 4.36, 14.3], [0.82, 1.39, 14.47], [2.76, 3.56, 15.43], [1.82, 0.09, 15.68], [0.97, 5.53, 15.73], [4.39, 1.63, 16.31], [3.5, 3.0, 16.86], [4.75, 4.16, 17.11], [1.99, 5.75, 18.62], [0.87, 0.44, 18.86], [4.79, 1.82, 19.41], [0.95, 4.38, 20.0], [2.55, 3.36, 20.05], [3.98, 6.35, 20.3], [3.54, 2.06, 21.25], [1.47, 5.55, 21.42], [0.01, 3.43, 21.52], [3.01, 5.77, 22.61], [0.12, 1.14, 22.69], [2.67, 2.97, 22.81], [1.88, 5.3, 24.1], [2.32, 0.57, 23.91], [1.4, 2.25, 24.2], [4.48, 4.71, 25.27], [2.75, 2.54, 25.7], [0.94, 6.18, 25.62], [0.34, 1.06, 25.59], [1.94, 4.9, 26.85], [3.55, 3.9, 26.78], [4.51, 6.12, 27.53], [4.8, 1.24, 28.68], [2.83, 3.78, 29.22], [4.17, 7.45, 7.45], [0.59, 8.59, 7.72], [4.52, 9.96, 8.27], [0.69, 12.54, 8.8], [2.29, 11.5, 8.85], [1.36, 8.03, 9.12], [3.28, 10.22, 10.09], [3.66, 7.27, 10.24], [4.56, 11.63, 10.35], [0.38, 7.46, 11.45], [4.71, 9.31, 11.5], [2.42, 11.17, 11.67], [4.07, 6.94, 12.92], [1.79, 8.77, 13.04], [1.29, 10.6, 13.12], [1.91, 6.48, 14.2], [2.82, 10.82, 14.3], [3.19, 7.85, 14.47], [0.31, 10.02, 15.43], [4.19, 6.55, 15.68], [3.34, 11.99, 15.73], [1.95, 8.09, 16.31], [1.05, 9.47, 16.86], [2.3, 10.62, 17.11], [4.37, 12.21, 18.62], [3.24, 6.9, 18.86], [2.34, 8.28, 19.41], [3.32, 10.84, 20.0], [0.1, 9.82, 20.05], [1.53, 12.81, 20.3], [1.1, 8.52, 21.25], [3.84, 12.02, 21.42], [2.38, 9.89, 21.52], [0.56, 12.23, 22.61], [2.5, 7.6, 22.69], [0.22, 9.43, 22.81], [4.28, 11.71, 24.16], [4.36, 7.04, 24.14], [3.81, 8.88, 24.18], [2.21, 10.93, 25.54], [0.29, 8.99, 25.63], [3.59, 12.79, 25.65], [2.59, 7.87, 26.85], [4.58, 11.53, 26.92], [1.13, 10.24, 26.88], [1.93, 11.71, 28.98], [3.35, 7.25, 28.24], [0.99, 8.06, 29.19], [4.2, 11.32, 40.48], [1.79, 11.34, 40.55], [0.61, 9.19, 40.52], [2.98, 9.19, 40.52], [1.8, 9.95, 38.56], [4.21, 9.94, 38.54], [3.0, 12.09, 38.51], [0.58, 12.09, 38.51], [4.2, 12.86, 36.48], [1.79, 12.87, 36.49], [0.6, 10.71, 36.49], [3.01, 10.71, 36.49], [1.8, 11.5, 34.49], [4.21, 11.48, 34.43], [3.02, 9.34, 34.46], [0.6, 9.34, 34.46], [4.22, 10.08, 32.31], [1.81, 10.13, 32.48], [0.61, 12.27, 32.43], [2.99, 12.24, 32.44], [1.81, 0.06, 30.13], [4.21, 0.09, 30.54], [2.99, 10.84, 30.39], [0.57, 10.86, 30.44], [4.22, 7.01, 40.48], [1.81, 7.03, 40.55], [0.63, 4.88, 40.52], [3.01, 4.89, 40.52], [1.82, 5.65, 38.56], [4.23, 5.63, 38.54], [3.02, 7.78, 38.51], [0.6, 7.78, 38.51], [4.22, 8.55, 36.48], [1.81, 8.56, 36.49], [0.62, 6.4, 36.49], [3.03, 6.4, 36.49], [1.83, 7.2, 34.47], [4.24, 7.18, 34.46], [3.05, 5.03, 34.47], [0.64, 5.04, 34.47], [4.28, 5.77, 32.4], [1.86, 5.82, 32.46], [0.63, 7.96, 32.45], [3.06, 7.94, 32.43], [1.86, 8.78, 30.5], [4.17, 8.74, 29.93], [3.05, 6.54, 30.43], [0.66, 6.55, 30.43], [4.24, 2.71, 40.48], [1.83, 2.73, 40.55], [0.66, 0.57, 40.52], [3.03, 0.58, 40.52], [1.85, 1.34, 38.56], [4.26, 1.32, 38.54], [3.05, 3.48, 38.51], [0.63, 3.48, 38.51], [4.25, 4.24, 36.48], [1.84, 4.25, 36.49], [0.64, 2.09, 36.49], [3.05, 2.09, 36.49], [1.85, 2.86, 34.45], [4.25, 2.88, 34.48], [3.06, 0.71, 34.47], [0.66, 0.72, 34.46], [4.26, 1.49, 32.46], [1.89, 1.48, 32.4], [0.64, 3.64, 32.49], [3.04, 3.64, 32.44], [1.76, 4.45, 30.46], [4.27, 4.42, 30.38], [3.08, 2.19, 30.3], [0.67, 2.31, 30.53]], "relaxed_positions_A": [[1.8, 0.98, 7.45], [3.03, 2.13, 7.72], [2.15, 3.5, 8.27], [3.14, 6.08, 8.8], [4.73, 5.04, 8.85], [3.8, 1.57, 9.12], [0.9, 3.76, 10.09], [1.28, 0.81, 10.24], [2.18, 5.16, 10.35], [2.82, 1.0, 11.45], [2.34, 2.85, 11.5], [0.04, 4.71, 11.67], [1.69, 0.48, 12.92], [4.24, 2.31, 13.04], [3.73, 4.14, 13.12], [4.36, 0.02, 14.2], [0.45, 4.36, 14.3], [0.82, 1.39, 14.47], [2.76, 3.56, 15.43], [1.82, 0.09, 15.68], [0.97, 5.53, 15.73], [4.39, 1.63, 16.31], [3.5, 3.0, 16.86], [4.75, 4.16, 17.11], [1.99, 5.75, 18.62], [0.87, 0.44, 18.86], [4.79, 1.82, 19.41], [0.95, 4.38, 20.0], [2.55, 3.36, 20.05], [3.98, 6.35, 20.3], [3.54, 2.06, 21.25], [1.47, 5.55, 21.42], [0.01, 3.43, 21.52], [3.01, 5.77, 22.61], [0.12, 1.14, 22.69], [2.67, 2.97, 22.81], [1.87, 5.28, 24.08], [2.29, 0.54, 23.86], [1.4, 2.24, 24.17], [4.43, 4.61, 25.22], [2.76, 2.45, 25.62], [0.9, 6.05, 25.62], [0.32, 1.02, 25.58], [1.83, 4.7, 26.78], [3.51, 3.82, 26.74], [4.33, 5.87, 27.41], [5.11, 1.32, 28.7], [2.96, 3.92, 29.3], [4.17, 7.45, 7.45], [0.59, 8.59, 7.72], [4.52, 9.96, 8.27], [0.69, 12.54, 8.8], [2.29, 11.5, 8.85], [1.36, 8.03, 9.12], [3.28, 10.22, 10.09], [3.66, 7.27, 10.24], [4.56, 11.63, 10.35], [0.38, 7.46, 11.45], [4.71, 9.31, 11.5], [2.42, 11.17, 11.67], [4.07, 6.94, 12.92], [1.79, 8.77, 13.04], [1.29, 10.6, 13.12], [1.91, 6.48, 14.2], [2.82, 10.82, 14.3], [3.19, 7.85, 14.47], [0.31, 10.02, 15.43], [4.19, 6.55, 15.68], [3.34, 11.99, 15.73], [1.95, 8.09, 16.31], [1.05, 9.47, 16.86], [2.3, 10.62, 17.11], [4.37, 12.21, 18.62], [3.24, 6.9, 18.86], [2.34, 8.28, 19.41], [3.32, 10.84, 20.0], [0.1, 9.82, 20.05], [1.53, 12.81, 20.3], [1.1, 8.52, 21.25], [3.84, 12.02, 21.42], [2.38, 9.89, 21.52], [0.56, 12.23, 22.61], [2.5, 7.6, 22.69], [0.22, 9.43, 22.81], [4.28, 11.71, 24.14], [4.34, 7.02, 24.13], [3.8, 8.86, 24.14], [2.21, 10.87, 25.55], [0.23, 8.98, 25.64], [3.58, 12.79, 25.63], [2.36, 7.66, 27.03], [4.58, 11.55, 26.9], [1.1, 10.22, 26.86], [2.0, 11.72, 29.12], [3.61, 7.35, 28.12], [0.97, 8.23, 29.39], [4.29, 11.48, 40.59], [1.88, 11.5, 40.67], [0.7, 9.35, 40.64], [3.08, 9.36, 40.64], [1.89, 10.12, 38.67], [4.3, 10.1, 38.65], [3.09, 12.25, 38.62], [0.67, 12.25, 38.62], [4.29, 13.02, 36.59], [1.88, 13.03, 36.6], [0.69, 10.87, 36.61], [3.1, 10.87, 36.61], [1.89, 11.65, 34.59], [4.3, 11.64, 34.55], [3.11, 9.48, 34.58], [0.7, 9.49, 34.59], [4.32, 10.25, 32.47], [1.91, 10.29, 32.61], [0.7, 12.42, 32.51], [3.08, 12.41, 32.53], [1.91, 0.16, 30.19], [4.32, 0.29, 30.59], [3.12, 10.99, 30.53], [0.7, 11.01, 30.58], [4.31, 7.18, 40.59], [1.9, 7.19, 40.67], [0.72, 5.04, 40.64], [3.1, 5.05, 40.64], [1.91, 5.81, 38.67], [4.32, 5.79, 38.65], [3.11, 7.94, 38.62], [0.69, 7.95, 38.62], [4.32, 8.71, 36.59], [1.9, 8.72, 36.6], [0.71, 6.56, 36.61], [3.12, 6.56, 36.61], [1.93, 7.33, 34.58], [4.33, 7.32, 34.57], [3.14, 5.18, 34.56], [0.73, 5.19, 34.55], [4.36, 5.93, 32.46], [1.97, 5.97, 32.51], [0.74, 8.1, 32.59], [3.15, 8.08, 32.54], [1.98, 8.91, 30.63], [4.3, 8.87, 30.48], [3.12, 6.72, 30.39], [0.74, 6.7, 30.49], [4.33, 2.87, 40.59], [1.92, 2.89, 40.67], [0.75, 0.74, 40.64], [3.12, 0.74, 40.64], [1.94, 1.5, 38.67], [4.35, 1.48, 38.65], [3.14, 3.64, 38.62], [0.72, 3.64, 38.62], [4.34, 4.41, 36.59], [1.93, 4.41, 36.6], [0.74, 2.25, 36.61], [3.14, 2.25, 36.61], [1.94, 3.01, 34.54], [4.35, 3.03, 34.58], [3.16, 0.87, 34.57], [0.75, 0.87, 34.56], [4.35, 1.64, 32.54], [1.97, 1.64, 32.49], [0.74, 3.81, 32.55], [3.14, 3.8, 32.53], [1.87, 4.6, 30.5], [4.39, 4.58, 30.44], [3.13, 2.37, 30.42], [0.73, 2.45, 30.6]], "largest_force_eV_per_A": 0.055}, "notes_on_the_results": {"warnings": ["The joined cell has rearranged, moving an atom of O in Te₃SeO₈ by 2.0 Å, and another search could end elsewhere.", "The crystals have begun to react or mix, and the values include that. These atoms have lost at least half of their shortest bonds to their own crystal, and are bonded to the other: 1 Se of Te₃SeO₈ (from O to Ni) and 3 O of Te₃SeO₈ (from Se to V)."]}, "run_times": ["structure search with the learned potential PET-MAD and D3 (168 atoms): 574 s on 16 vCPUs (AMD EPYC).", "r²SCAN+rVV10 potentials and edges of a bulk crystal in our DFT code (24 atoms): 10 s on 16 vCPUs (AMD EPYC).", "HSE06 band edges of a bulk crystal in our DFT code (24 atoms): 25 s on 16 vCPUs (AMD EPYC).", "r²SCAN+rVV10 relaxation of a slab in our DFT code, 3 runs (72 to 168 atoms): 78 to 1,656 s each on 16 vCPUs (AMD EPYC, Intel Xeon).", "r²SCAN+rVV10 single point of a slab in our DFT code (168 atoms): 445 s on 60 vCPUs (Intel Xeon).", "r²SCAN+rVV10 single point of a slab in our DFT code, 2 runs (72 to 96 atoms): 156 to 201 s each on 16 vCPUs (AMD EPYC, Intel Xeon)."]}